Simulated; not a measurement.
{"formula": "Nb5Mn4P4", "space_group": "I4/m", "property": "plasma frequency and Fermi velocity", "method": {"name": "r²SCAN", "program": "The DFT code and BoltzTraP2 26.3.1", "known_error": "In our tests on 28 metals, its plasma frequencies missed the measured ones by 13% in the median and were mostly too high, most of all in the magnets Fe and FeSn, at 1.7 and 2.6 times the measured."}, "notes": ["BoltzTraP2 interpolated the bands from 3493 irreducible k-points. The sums over the Fermi surface are at 300 K, without spin–orbit coupling, averaged over magnetic domains. The plasma frequency is Drude's, unscreened. All electrons are taken to have one mean free path λ, which isn't calculated. Correlations that make electrons heavier are left out.", "These are the figures of the magnetic order that is given, and can change much with that order.", "The remaining notes are on the crystal's structure and ground state.", "r²SCAN can give a metal moments that are too large, or that the real one lacks, and can choose the wrong order."], "caution": "The crystal's structure or ground state is in some doubt; see the notes after the results.", "structure": {"cell": {"a": 10.09, "c": 3.522}, "sites": [["Nb", "2a", 0, 0, 0], ["Nb", "8h", 0.301, 0.3722, 0], ["Mn", "8h", 0.102, 0.5799, 0], ["P", "8h", 0.0588, 0.2523, 0]], "relaxed_in": "r²SCAN", "starting_structure": "a guess, made by putting other elements into another crystal's structure, and relaxing or resizing it with learned potentials"}, "values": {"plasma_frequency_eV": 2.03, "rms_fermi_velocity_1e5_m_per_s": 1.99, "resistivity_times_mean_free_path_1e-16_ohm_m2": 25.6, "lowest_plasma_frequency_eV": 1.9, "highest_plasma_frequency_eV": 2.27, "resistivity_times_mean_free_path_along_best_axis_1e-16_ohm_m2": 21.8, "resistivity_times_mean_free_path_along_worst_axis_1e-16_ohm_m2": 28.1}, "ground_state": {"method": "r²SCAN", "program": "dft", "energy_above_hull_meV_per_atom": 8, "magnetic_order": "antiferromagnetic"}, "notes_on_the_results": {"notes": ["The plasma frequency is 1.90 eV in the ab plane and 2.27 along c, with a root mean square of 2.03. On their own k-mesh, these sums have 0.55 states per eV and atom at the Fermi level.", "The resistivity times λ is 28.1 × 10⁻¹⁶ Ω m² in the ab plane and 21.8 along c, with a harmonic mean of 25.6.", "The remaining notes are on the crystal's structure and ground state.", "In its magnetic order, a distortion strains the crystal by up to 0.5% and shifts atoms by up to 0.03 Å, which is averaged out in the structure that is given."]}, "run_times": {"this_property": ["r²SCAN single point with band energies, 22 runs (26 atoms, 300 k-points, spin-polarised): from 54 s (bands at 69 k-points) to 2.6 min (bands at 320 k-points) on 16 vCPUs (AMD EPYC), summing to 42 min.", "BoltzTraP2, band interpolation and Boltzmann transport, 4 runs (26 atoms, 26 bands): from 4 s (180 irreducible k-points) to 10 s (1,265 irreducible k-points) on 4 vCPUs (AMD EPYC), summing to 24 s.", "BoltzTraP2, band interpolation and Boltzmann transport (26 atoms, 26 bands, 3,493 irreducible k-points): 38 s on 32 vCPUs (Intel Xeon).", "Together these used 11 vCPU-hours."]}}